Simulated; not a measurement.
{"formula": "HfFeC", "space_group": "P-62m", "property": "magnetic ground state among collinear orders", "method": {"name": "r²SCAN", "program": "dft", "known_error": "On metals of V to Ni other than oxides and halides in our tests, it told rightly whether a magnet has a net moment or is an antiferromagnet in 82 of 96, made strong magnets' net moments 14% too large on average, and gave moments to 13 of 22 that have no magnetic order. Its competing phases and elements may have used any of our builds. Put on one zero, their energies agreed within 0.13 meV per atom in nine of ten, but about one magnetic run in fifty ended in another state."}, "notes": ["The moments are spins alone, and a site's is that within a sphere whose radius is about 0.4 of its atom's shortest bond.", "The values with spin–orbit coupling rest on a further run, with no atom moved and the spins started along c. All the others leave it out.", "The polarisation is averaged over about 0.1 eV.", "Moments that are too large can reverse the polarisation's sign, as they do in iron.", "In our tests r²SCAN made most magnetic metals' net moments too large, a few by over half. A weak moment can be several times too large, and even a large one may not be real."], "caution": "Some of these results are doubtful; see the notes after them.", "values": {"magnetic_order": "ferrimagnetic", "kind_of_order_is_decided_in_this_method": false, "net_moment_μB_per_formula_unit": 0.35, "magnetisation_T": 0.12, "site_moments_μB": {"Hf": -0.03, "Fe": [1.41, -1.55]}, "spin_polarisation_at_fermi_level_percent": 9, "with_spin_orbit": {"sizes_of_spin_moments_μB": {"Fe": {"from": 1.41, "to": 1.55}}, "net_spin_moment_μB_per_formula_unit": 0.34}, "without_it_on_the_same_k_points": {"sizes_of_spin_moments_μB": {"Fe": {"from": 1.41, "to": 1.55}}, "net_spin_moment_μB_per_formula_unit": 0.34}, "list_of_orders": [{"order": "spins opposed in 2/3 of the Fe–Fe pairs at 2.47 Å, none at 3.16 Å, 2/3 at 4.07 Å and 2/3 at 6.01 Å", "energy_meV_per_magnetic_atom": -116}, {"order": "the ground state's order (spins opposed in 2/3 of the Fe–Fe pairs at 2.47 Å, none at 3.16 Å, 2/3 at 4.07 Å and none at 6.01 Å)", "energy_meV_per_magnetic_atom": -116}, {"order": "spins opposed in 2/3 of the Fe–Fe pairs at 2.47 Å, none at 3.16 Å, 1/3 at 4.07 Å and 2/3 at 6.01 Å", "energy_meV_per_magnetic_atom": -110}, {"order": "spins opposed in none of the Fe–Fe pairs at 2.47 Å, none at 3.16 Å, 2/3 at 4.07 Å and 2/3 at 6.01 Å (0.8 μB on Fe)", "energy_meV_per_magnetic_atom": -2.9}, {"order": "parallel spins (0.7 μB on Fe)", "energy_meV_per_magnetic_atom": 0}]}, "structure": {"cell": {"a": 6.057, "c": 3.162}, "sites": [["Hf", "3f", 0.4085, 0, 0], ["Fe", "3g", 0.763, 0, 0.5], ["C", "1a", 0, 0, 0], ["C", "2d", "1/3", "2/3", 0.5]], "relaxed_in": "r²SCAN", "starting_structure": "a guess, made by putting other elements into a known structure and scaling its cell"}, "ground_state": {"method": "r²SCAN", "program": "dft", "energy_above_hull_meV_per_atom": 445}, "notes_on_the_results": {"notes": ["By their coarse meshes of k-points, the list's energies can be several meV off.", "The magnetic order is undecided, since the lowest states are too close to rank with confidence. One of them has opposed spins and no net moment, and the values are for another. Spins are opposed in 2/3 of the Fe–Fe pairs at 2.49 Å and in none at 3.16 Å.", "This is the lowest state found from 16 collinear starts. The list's distances and energies, per Fe, are from rougher runs with fewer k-points, on the structure relaxed from parallel spins. With the two compared states relaxed and with the full k-points, this state lies 125 meV per Fe below parallel spins. The order that is lowest in the list ends 0.8 meV per Fe above this one. The list leaves out further states, from +6.6 up.", "By our own fit to the orders' energies, the couplings compete. So a non-collinear order, which this search leaves out, may be lower.", "In its magnetic order, a distortion strains the crystal by up to 0.3% and shifts atoms by up to 0.02 Å, which is averaged out in the structure that is given."]}}